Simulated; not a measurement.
{"material": "amorphous Ge₃₂Si₇Se₆₁", "family": "chalcogenide glasses", "design": {"Ge": 32, "As": 0, "Sb": 0, "Si": 7, "Ga": 0, "chalcogens": {"Se": 100}}, "nominal_atomic_percent": {"Ge": 32, "Si": 7, "Se": 61.0}, "method": "One small cell of this glass, which a learned potential quenched from the melt. r²SCAN-D3 in the DFT code relaxed the atoms without spin, in a cell whose volume the potential had set, and HSE06 was run on the result. A gap lies between a cell's highest filled and lowest empty levels at Γ. The gap without tail states leaves about four orbitals per hundred atoms out of each band. The formation energy is from the elements' crystals, with no correction. The quench is many orders of magnitude faster than any real melt's, and the glass has no hydrogen or pores, so a deposited film may be denser or lighter. This composition may crystallise or unmix when it is really melted. In tests r²SCAN-D3 lowered the potential's resting cells by 20 to 75 meV/atom, so the potential's structures are approximate.", "check_against_measurements": "None of these values has been checked against measurements.", "atoms_in_the_cell": {"Ge": 26, "Se": 50, "Si": 6}, "shows_crystalline_order": false, "formation_energy_ev_per_atom": -0.229, "r2scan_gap_ev": 1.07, "r2scan_gap_without_tail_states_ev": 1.645, "hse06_gap_ev": 1.526, "hse06_gap_without_tail_states_ev": 2.13, "relaxation": {"converged": true, "steps": 17, "energy_change_ev": -3.814, "largest_force_left_ev_per_angstrom": 0.06}, "structure_from_the_learned_potential": {"cubic_cell_side_angstrom": 13.418, "positions_angstrom": {"Ge": [[1.243, 6.518, 8.985], [5.84, 2.56, 2.609], [2.575, 3.024, 5.624], [3.342, 12.882, 7.71], [11.373, 7.47, 5.426], [10.891, 11.887, 10.391], [0.987, 11.241, 10.276], [5.198, 9.794, 9.358], [4.959, 12.714, 1.883], [9.561, 1.614, 4.881], [13.232, 0.411, 4.942], [2.65, 4.521, 11.694], [11.501, 1.897, 1.614], [5.835, 0.289, 10.108], [10.087, 3.457, 8.13], [1.426, 6.467, 6.443], [8.931, 13.367, 8.089], [6.257, 9.985, 2.173], [3.347, 2.812, 9.171], [12.859, 10.111, 13.095], [9.207, 3.845, 1.73], [9.884, 8.651, 2.821], [8.942, 4.756, 11.748], [7.6, 13.043, 13.23], [4.869, 7.458, 0.136], [12.949, 8.481, 1.747]], "Se": [[7.038, 0.372, 2.317], [11.453, 4.114, 2.433], [11.979, 9.401, 3.943], [9.417, 7.272, 10.696], [8.703, 5.279, 7.486], [3.957, 5.127, 0.264], [3.335, 5.243, 5.609], [12.335, 9.755, 10.632], [6.659, 4.836, 10.786], [2.624, 8.662, 9.284], [4.748, 11.149, 3.622], [2.776, 8.55, 13.293], [3.38, 0.95, 1.233], [1.465, 12.45, 3.704], [6.401, 8.427, 12.007], [0.97, 2.615, 3.817], [3.468, 5.278, 9.541], [7.926, 0.265, 5.947], [9.583, 1.975, 0.209], [5.803, 7.689, 2.301], [11.174, 8.239, 7.692], [7.41, 12.046, 9.438], [10.842, 12.039, 7.884], [4.536, 10.666, 6.96], [1.043, 11.595, 7.567], [6.422, 7.771, 8.378], [5.523, 11.199, 0.117], [9.266, 6.993, 4.389], [11.237, 2.518, 6.29], [3.756, 12.485, 10.165], [1.548, 2.3, 7.659], [8.074, 3.388, 3.85], [11.746, 4.756, 9.28], [12.971, 0.026, 10.553], [9.199, 1.827, 9.572], [6.254, 1.357, 12.17], [5.447, 1.97, 8.407], [11.034, 0.261, 3.355], [2.646, 2.208, 11.367], [11.279, 11.928, 0.17], [0.92, 6.547, 2.368], [10.825, 7.729, 0.84], [4.35, 1.521, 4.746], [12.849, 5.609, 5.4], [1.397, 11.613, 13.075], [8.536, 10.615, 2.598], [8.122, 5.551, 0.571], [0.581, 5.495, 12.28], [1.806, 8.649, 5.478], [0.128, 1.603, 0.486]], "Si": [[10.264, 6.399, 8.716], [13.083, 13.092, 12.817], [7.105, 6.999, 10.376], [2.556, 0.969, 3.361], [2.438, 9.792, 7.318], [1.971, 6.485, 0.376]]}}, "structure_relaxed_by_dft": {"cubic_cell_side_angstrom": 13.418, "positions_angstrom": {"Ge": [[1.049, 6.568, 8.913], [5.88, 2.735, 2.444], [2.787, 3.307, 5.402], [3.428, 12.867, 7.598], [11.314, 7.309, 5.572], [10.787, 11.838, 10.315], [0.959, 11.287, 10.169], [5.497, 9.889, 9.581], [4.88, 12.581, 1.781], [9.072, 1.044, 4.604], [13.403, 0.706, 5.107], [2.227, 4.637, 11.641], [11.672, 1.771, 1.737], [5.583, 0.46, 10.215], [10.088, 3.065, 7.981], [1.47, 6.566, 6.367], [8.678, 13.152, 8.072], [6.328, 9.909, 2.288], [3.317, 3.046, 9.086], [12.864, 10.038, 12.929], [9.208, 3.716, 1.866], [9.852, 8.756, 3.164], [8.667, 4.373, 11.728], [7.64, 13.065, 13.282], [5.42, 7.076, 13.312], [12.997, 9.057, 1.922]], "Se": [[6.884, 0.367, 2.289], [11.48, 4.015, 2.485], [11.728, 9.445, 4.552], [9.765, 6.735, 10.855], [8.771, 5.02, 7.538], [3.223, 4.794, 0.342], [3.409, 5.508, 5.236], [12.328, 9.784, 10.474], [6.548, 5.202, 10.729], [2.359, 8.654, 9.32], [4.55, 11.02, 3.482], [3.27, 8.453, 13.001], [3.292, 0.807, 1.179], [1.89, 12.551, 4.33], [7.075, 8.675, 12.161], [1.191, 2.676, 3.653], [3.348, 5.434, 9.551], [7.346, 0.209, 6.232], [9.601, 1.761, 0.525], [6.13, 7.65, 2.335], [11.253, 7.875, 7.877], [7.19, 12.104, 9.762], [10.51, 11.774, 7.781], [4.629, 10.575, 7.157], [1.14, 11.651, 7.501], [6.994, 8.232, 8.504], [5.674, 11.133, 0.107], [9.24, 6.862, 4.513], [10.835, 2.115, 6.003], [3.508, 12.781, 10.16], [1.691, 2.592, 7.37], [7.862, 3.416, 3.858], [11.854, 4.206, 9.129], [12.845, 0.011, 10.398], [9.079, 1.597, 9.531], [6.145, 1.413, 12.291], [5.477, 2.239, 8.56], [11.902, 13.415, 3.239], [2.16, 2.345, 11.029], [11.328, 11.903, 0.088], [0.863, 6.919, 2.228], [10.776, 8.172, 1.108], [4.529, 1.771, 4.616], [12.957, 5.642, 5.218], [1.38, 11.664, 13.006], [8.409, 10.674, 3.173], [8.04, 5.238, 0.576], [0.432, 6.112, 12.04], [1.878, 8.735, 5.427], [13.381, 1.8, 0.104]], "Si": [[10.428, 5.95, 8.77], [13.074, 13.103, 12.686], [7.469, 7.242, 10.478], [2.695, 0.929, 3.359], [2.474, 9.779, 7.344], [1.959, 6.778, 0.294]]}}, "run_times": ["a learned potential's quench at 0.5 K/ps in LAMMPS, 4 melts to a run, 4 runs (400 atoms): 4,837 to 4,864 s each on 4 vCPUs (AMD EPYC).", "a learned potential's quench of 6 small cells in LAMMPS (82 atoms): 174 s on 4 vCPUs (AMD EPYC).", "r²SCAN-D3 relaxation, 6 runs (79 to 82 atoms): 107 to 469 s each on 16 vCPUs (AMD EPYC, Intel Xeon).", "r²SCAN-D3 single point, 6 runs (79 to 82 atoms): 13 to 22 s each on 16 vCPUs (AMD EPYC, Intel Xeon).", "HSE06 single point, 6 runs (79 to 82 atoms): 36 to 48 s each on 16 vCPUs (AMD EPYC, Intel Xeon)."]}